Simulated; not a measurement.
{"property": "nucleation of a metal on a surface: a small cluster, flat against heaped", "metal": "Rh", "atoms": 6, "substrate": "bare θ-TaN(0001), ending in Ta", "series": ["Rh clusters on bare θ-TaN(0001), ending in Ta, by the number of atoms", "Clusters of 6 atoms on bare θ-TaN(0001), ending in Ta, by the metal", "Clusters of 6 Rh atoms, by the substrate"], "slab": "The slab was cut from the bulk crystal, with 7 atomic layers, and Ta outermost on both sides. The lowest 3 are held at the bulk's places. Its cell has 84 atoms. θ-TaN has the structure of WC, and isn't the usual hexagonal phase, ε. Barrier films are mostly cubic or amorphous.", "method": "Plane-wave PAW DFT, with a dipole correction, a 3×3 k-mesh and 0.15 eV of Gaussian smearing, from which the energies are extrapolated to none. PBEsol (cutoff 510 eV) chose the structures. r²SCAN+rVV10 (510 eV) and RPBE (510 eV) relaxed those again wherever they give a value, with no wider search. All are on r²SCAN+rVV10's lattice. In the DFT code each final energy had a search for lower electronic states with collinear spins, which doesn't try every magnetic order. There is no spin–orbit, zero-point or thermal term, and no vibrations were calculated. The free atom is in each method's lowest state, which needn't be the real atom's.", "search": "The learned potentials PET-MAD-S v1.6.0 and PET-OMat-S v1.0.0 (with D3) and a third one relaxed 506 random, grown and altered starts, and any that split or came within 4.3 Å of its periodic image was dropped. PBEsol at 450 eV on a 2×2 k-mesh shifted off Γ began to relax 20 of their low structures, and went on with 7, of which 3 had the full settings. A potential also chose some of the relaxations' steps, but every structure here ends on DFT's own forces (at most 0.06 eV/Å, or 0.08 in the other relaxed methods).", "definitions": "A cluster is heaped if an atom sits on top of others, or stands over 1.2 Å above one and clearly further from the slab, so an upright one counts. Any other is called flat, and can be tilted, puckered or even three-dimensional. Either may be a saddle. One under which a bond of the slab has parted counts apart, as reacted. Reactions, alloying and defects weren't searched for. But for their difference, the energies are of the lower of flat and heaped, and a positive binding is a gain.", "known_errors": "This method missed our own marks against measurements. In r²SCAN+rVV10, dimers' binding on metals had a median error of 47% (0.09 eV; always guessing the measured median gives 34%), too strong in 6 of 14, with the right sign in 10 of 11 changes over 0.1 eV. Lone atoms' binding, nearly all on metals, had a median error of 26% (0.53 eV; always guessing the measured median gives 15%), too strong in 21 of 26, with the right sign in 48 of 62 changes over 0.1 eV. Whether the flat cluster of six is the lower gave the observed wetting in 50 of 59 pairs, and wrongly said 'wets' in 9 and 'does not wet' in 0, while guessing that metals alone are wetted gets 50. No nitride, silica or passivated face was among these. A search of twice the effort from another seed, on 25 random pairs of this sort, ended over 0.1 eV lower for 8 of 129 structures and as much higher for 1 (by at most 1.2 eV, or 11% of that one's binding against free atoms). It found 6 forms that the first hadn't, and missed 3. With a denser mesh (and a metal one layer thicker) or a wider sheet, the binding per atom of 12 clusters of four against free atoms moved by at most 0.09 eV (2%). Heaped less flat moved by at most 0.11 eV (10% of its mean size), but for one case whose new search missed the lowest heap, by 2.0 eV.", "doubts": ["Some of these results are doubtful; see the notes after them."], "energies_eV": {"heaped less flat, for the whole cluster (positive if flat is lower)": {"PBEsol": 3.99, "r²SCAN+rVV10": 4.07, "RPBE": 3.66}, "binding per atom, against lone adatoms": {"PBEsol": -0.01, "r²SCAN+rVV10": -0.05, "RPBE": -0.18}, "binding of the last atom, against a lone adatom": {"PBEsol": 0.03, "r²SCAN+rVV10": -0.13, "RPBE": -0.45}, "energy per atom over the bulk metal": {"PBEsol": -0.84, "r²SCAN+rVV10": -0.91, "RPBE": -1.03}, "binding per atom, against free atoms": {"PBEsol": 7.52, "r²SCAN+rVV10": 6.7, "RPBE": 6.02}, "binding against two clusters, of 4 and 2 atoms": {"PBEsol": 0.15, "r²SCAN+rVV10": 0.01, "RPBE": -0.35}, "binding against two clusters, of 3 and 3 atoms": {"PBEsol": 0.06, "r²SCAN+rVV10": -0.07, "RPBE": -0.43}}, "agreement_on_the_sign": {"heaped less flat, for the whole cluster (positive if flat is lower)": "all 3 methods agree", "binding per atom, against lone adatoms": "too close to tell, as a value is within 0.04 eV of zero"}, "structures_in_PBEsol": {"surface_cell_ang": [[10.15, 0.0], [-5.07, 8.79]], "flat": {"shape": "planar", "raised_atoms": 0, "distances_between_neighbours_ang": [2.78, 2.78, 2.79, 2.79, 2.79, 2.79, 2.86, 2.86, 2.87], "each_atom's_nearest_in_the_slab_ang": ["Ta 2.55, Ta 2.58, Ta 2.58", "Ta 2.51, Ta 2.51, Ta 2.64", "Ta 2.55, Ta 2.58, Ta 2.58", "Ta 2.51, Ta 2.51, Ta 2.64", "Ta 2.55, Ta 2.58, Ta 2.58", "Ta 2.51, Ta 2.51, Ta 2.64"], "heights_over_the_clean_slab's_highest_atom_but_H_ang": [1.94, 1.92, 1.94, 1.92, 1.94, 1.92], "largest_move_of_a_slab_atom_but_H_ang": 0.04, "bader_charge_e": -3.92, "atoms'_Hirshfeld_moments_muB": [0.0, 0.0, 0.0, 0.0, 0.0, 0.0], "moment_of_the_cell_muB": 0.0, "work_function_eV": 4.11, "binding_within_the_cluster_lifted_off_and_frozen_eV": 15.51, "binding_of_that_frozen_cluster_to_the_slab_eV": 29.61, "distance_to_its_periodic_image_ang": 5.3, "atoms_from_its_middle_ang": ["Rh 0.82 1.43 0.01", "Rh -1.61 2.79 -0.01", "Rh -1.65 0.00 0.01", "Rh -1.61 -2.78 -0.01", "Rh 0.83 -1.43 0.01", "Rh 3.22 0.00 -0.01"], "nearest_slab_atoms_ang": ["Ta 0.02 2.96 -1.91", "Ta 2.55 1.49 -1.91", "Ta -2.57 -1.46 -1.91", "Ta 0.02 -2.96 -1.91", "Ta 2.55 -1.50 -1.91", "Ta -2.57 1.46 -1.91", "Ta 0.00 0.00 -1.93", "Ta -2.53 4.38 -1.90", "Ta 5.06 0.00 -1.90", "Ta -2.53 -4.38 -1.90", "N -1.70 2.94 -3.38", "N 3.40 0.00 -3.38", "N -1.70 -2.94 -3.38"]}, "heaped": {"shape": "three-dimensional", "raised_atoms": 1, "distances_between_neighbours_ang": [2.51, 2.55, 2.55, 2.64, 2.71, 2.72, 2.86, 2.86, 2.94, 2.94], "each_atom's_nearest_in_the_slab_ang": ["Ta 2.56, Ta 2.56, Ta 2.61", "Ta 2.53, Ta 2.56, Ta 2.67", "Ta 2.50, Ta 2.55, Ta 2.56", "Ta 2.50, Ta 2.55, Ta 2.55", "Ta 2.54, Ta 2.56, Ta 2.66", "Ta 4.29"], "heights_over_the_clean_slab's_highest_atom_but_H_ang": [1.93, 1.95, 1.89, 1.89, 1.95, 3.95], "largest_move_of_a_slab_atom_but_H_ang": 0.06, "bader_charge_e": -3.36, "atoms'_Hirshfeld_moments_muB": [0.0, 0.0, 0.0, 0.0, 0.0, 0.0], "moment_of_the_cell_muB": 0.0, "work_function_eV": 4.42, "binding_within_the_cluster_lifted_off_and_frozen_eV": 17.34, "binding_of_that_frozen_cluster_to_the_slab_eV": 23.8, "distance_to_its_periodic_image_ang": 5.3, "atoms_from_its_middle_ang": ["Rh -0.50 0.86 -0.33", "Rh -0.45 -1.85 -0.31", "Rh 1.90 2.40 -0.37", "Rh -3.04 -0.45 -0.37", "Rh 1.84 -0.53 -0.31", "Rh 0.26 -0.43 1.69"], "nearest_slab_atoms_ang": ["Ta -3.91 0.97 -2.23", "Ta 1.12 3.87 -2.23", "Ta 1.15 -2.00 -2.26", "Ta 1.14 0.92 -2.30", "Ta -1.37 -0.53 -2.29", "Ta -3.91 -1.98 -2.22", "Ta 3.67 2.40 -2.22", "Ta -1.41 2.43 -2.21", "Ta 3.70 -0.52 -2.21", "Ta -1.40 -3.47 -2.21", "N -3.09 -0.52 -3.72", "N 1.99 2.42 -3.72"]}}, "lone_adatom": {"binding_against_the_free_atom_eV": {"PBEsol": 7.53, "r²SCAN+rVV10": 6.75, "RPBE": 6.2}, "in_PBEsol": {"each_atom's_nearest_in_the_slab_ang": ["Ta 2.50, Ta 2.51, Ta 2.51"], "heights_over_the_clean_slab's_highest_atom_but_H_ang": [1.85], "largest_move_of_a_slab_atom_but_H_ang": 0.03, "bader_charge_e": -0.83, "atoms'_Hirshfeld_moments_muB": [0.0], "moment_of_the_cell_muB": 0.0, "work_function_eV": 4.67}}, "free_atom's_unpaired_electrons": {"PBEsol": 3.0, "r²SCAN+rVV10": 3.0, "RPBE": 3.0}, "bulk_metal_cohesive_energy_eV": {"PBEsol": 6.67, "r²SCAN+rVV10": 5.79, "RPBE": 4.99}, "clean_slab_in_PBEsol": {"work_function_eV": 5.13}, "other_runs": "Those of the lone adatom, the clean slab and the other references are in this pair's record of two atoms, and each smaller cluster's in its own.", "notes_on_the_results": {"doubts": ["With 4, 5 and 6 Rh a learned potential gave a lower structure that came too near its periodic image, such as an endless chain, so a larger cell may hold a lower and longer shape.", "The program questioned the state or energy of the flat cluster of 5 in r²SCAN+rVV10 (unconfirmed_state), the flat cluster in r²SCAN+rVV10 (unconfirmed_state) and the clean slab in r²SCAN+rVV10 (lower_energy_magnetic_state, unconfirmed_state).", "The clean slab is magnetic in r²SCAN+rVV10, which may be an artefact, and the energies there include whatever of that magnetism the metal quenches."]}, "run_times": ["relaxations with a learned potential, and not DFT, 5 runs (90 atoms): 1 to 25 s each on one shared H100.", "search for a cluster's structures on the learned potential PET-MAD-S v1.6.0 (90 atoms): 786 s on 8 vCPUs (AMD EPYC).", "search for a cluster's structures on the learned potential PET-OMat-S v1.0.0 (90 atoms): 393 s on 8 vCPUs (AMD EPYC).", "PBEsol points of a first look at a cluster, in the DFT code, 8 runs (90 atoms): 299 to 541 s each on 8 vCPUs (AMD EPYC).", "PBEsol points of a first look at a cluster (first steps chosen on PET-OMat-S v1.0.0, corrected to them), in the DFT code, 8 runs (90 atoms): 344 to 526 s each on 8 vCPUs (AMD EPYC).", "PBEsol points of a first look at a cluster (first steps chosen on PET-MAD-S v1.6.0, corrected to them), in the DFT code, 4 runs (90 atoms): 374 to 435 s each on 8 vCPUs (AMD EPYC).", "PBEsol points that relax a cluster (first steps chosen on PET-OMat-S v1.0.0, corrected to them), in the DFT code, 3 runs (90 atoms): 566 to 721 s each on 8 vCPUs (AMD EPYC).", "PBEsol points that relax a cluster, with the search for lower states (first steps chosen on PET-MAD-S v1.6.0, corrected to them), in the DFT code (90 atoms): 718 s on 16 vCPUs (AMD EPYC).", "PBEsol points that relax a cluster (first steps chosen on PET-MAD-S v1.6.0, corrected to them), in the DFT code (90 atoms): 1,264 s on 8 vCPUs (AMD EPYC).", "PBEsol points that relax a cluster, with the search for lower states, in the DFT code, 2 runs (90 atoms): 648 to 681 s each on 16 vCPUs (AMD EPYC).", "r²SCAN+rVV10 points that relax a cluster, with the search for lower states (first steps chosen on PET-MAD-S v1.6.0, corrected to them), in the DFT code (90 atoms): 4,478 s on 16 vCPUs (Intel Xeon).", "RPBE points that relax a cluster, with the search for lower states (first steps chosen on PET-MAD-S v1.6.0, corrected to them), in the DFT code (90 atoms): 1,003 s on 16 vCPUs (AMD EPYC).", "PBEsol single points of a cluster lifted off its slab, with the search for lower states, in the DFT code, 2 runs (6 atoms): 94 to 313 s each on 8 vCPUs (AMD EPYC, Intel Xeon).", "r²SCAN+rVV10 points that relax a cluster, with the search for lower states, in the DFT code (90 atoms): 3,025 s on 16 vCPUs (AMD EPYC).", "RPBE points that relax a cluster, with the search for lower states, in the DFT code (90 atoms): 3,078 s on 16 vCPUs (Intel Xeon)."]}